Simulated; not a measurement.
{"formula": "AgMgP2O7", "space_group": "C2", "property": "surface energy and band edges", "of": {"face": "(1 1 0)", "terminations": ["O, with O at 0.09 Å and Ag at 0.44 Å beneath it as cut", "O, with MgO at 0.24 Å beneath it as cut"]}, "method": {"name": "r²SCAN on a slab", "program": "dft"}, "notes": ["The cut breaks 8.2 Mg–O (2.07 to 2.18 Å) and 4.1 Ag–O (2.19 Å) bonds per nm², besides 4.1 Ag–O (2.78 Å) contacts, for the two new faces together.", "The slab's two sides differ, so its energy and stress are their means, and any pair of numbers is in the order of the terminations.", "The slab is bare and stoichiometric. A learned potential (PET-OMat) chose its cut.", "The remaining notes are on the crystal's structure and ground state.", "r²SCAN can choose the wrong magnetic order, or give one to a crystal that really has none."], "caution": "Some of these results are doubtful; see the notes after them.", "values": {"mean_surface_energy_J_per_m2": null, "ionisation_energy_eV": null, "electron_affinity_eV": null}, "structure": {"cell": {"a": 6.718, "b": 8.455, "c": 4.556, "beta": 104.14}, "sites": [["Ag", "2a", 0, 0, 0], ["Mg", "2a", 0, 0.6193, 0], ["P", "4c", 0.2033, 0.2958, 0.4123], ["O", "2b", 0, 0.2341, 0.5], ["O", "4c", 0.1323, 0.8003, 0.2883], ["O", "4c", 0.1698, 0.4532, 0.2589], ["O", "4c", 0.2457, 0.1609, 0.2095]], "relaxed_in": "r²SCAN", "starting_structure": "a guess, made by putting other elements into another crystal's structure, and relaxing or resizing it with learned potentials", "slab": {"atoms": 66, "thickness_A": 15.5, "surface_cell": {"a": 5.4, "b": 9.11, "gamma": 81.3}}}, "ground_state": {"method": "r²SCAN", "program": "dft", "energy_above_hull_meV_per_atom": 1, "magnetic_order": "antiferromagnetic"}, "notes_on_the_results": {"notes": ["As cut, the slab has an electric field inside, from a polar cut or from charge that passes between its sides, and it wasn't relaxed. Another termination of this face needn't have one. Such a field tilts a slab's levels, and makes its energy depend on its thickness. So its figures are unreliable, and none is given as a value.", "The remaining notes are on the crystal's structure and ground state.", "Without a U, the gap in r²SCAN of a compound with moments on an open d shell can be several times too narrow."], "on_the_method": {"known_error": "None applies, since it gives no value."}}, "run_times": {"this_property": ["The learned potential PET-OMat, first guess at the structure, which DFT may not use (22 atoms): 9 s on 4 vCPUs (AMD EPYC).", "The learned potential PET-OMat, screening and relaxations of candidate slabs, 5 runs: from 2.8 min (at most 96 atoms, 1 face) to 8.3 min (at most 96 atoms, 10 faces) on 16 vCPUs, summing to 24 min.", "r²SCAN single point, 17 runs (spin-polarised): from 21 s (22 atoms, 168 k-points) to 11 min (132 atoms, 45 k-points, cell with vacuum) on 16 vCPUs, summing to 47 min.", "r²SCAN relaxation in a fixed cell, 4 runs (spin-polarised, cell with vacuum): from 1.8 min (66 atoms, 10 k-points, 6 steps) to 19 min (132 atoms, 12 k-points, 12 steps) on 16 vCPUs, summing to 33 min.", "r²SCAN single point with band energies, 3 runs (spin-polarised): from 14 s (22 atoms, 108 k-points, bands at 1 k-point) to 7.8 min (132 atoms, 20 k-points, bands at 16 k-points, cell with vacuum) on 16 vCPUs (AMD EPYC), summing to 14 min.", "r²SCAN single point with band energies (22 atoms, 30 k-points, bands at 1 k-point, spin-polarised): 20 s on 4 vCPUs (Intel Xeon).", "HSE06 single point with band energies (22 atoms, 30 k-points, bands at 5 k-points, spin-polarised): 92 s on 16 vCPUs (Intel Xeon).", "HSE06 single point, 2 runs (6 k-points, spin-polarised, cell with vacuum): 5.4 min (66 atoms) and 7.2 min (88 atoms) on 16 vCPUs (AMD EPYC).", "Together these used 36 vCPU-hours.", "These runs were for 4 cuts of its faces together."]}}